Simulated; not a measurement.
{"title": "Ga dissolved in Ta₄N₅", "series": ["Ga in conducting nitrides, between the sites", "Ga in conducting nitrides, on a metal's site", "Ga in conducting nitrides, on a non-metal's site", "Guests in Ta₄N₅, between the sites", "Guests in Ta₄N₅, on the N site", "Guests in Ta₄N₅, on the Ta site"], "method": "Plane-wave PAW DFT in our DFT code, in a neutral periodic cell of the ideal crystal, of fixed size, at 0 K, with no zero-point energy or spin–orbit coupling. The learned potential PET-MAD-S 1.6 proposed starting structures, and gives none of the values. r²SCAN relaxed them with quicker settings: a 2×2×2 k-mesh, a smearing of 0.2 eV, coarser grids, larger cores for a host's late metals, and plane waves that fade out around 390 eV. r²SCAN's energies are single points at those structures, on a 5×5×5 mesh (interpolated from a coarser one) with that cutoff at 510 eV and a search for lower electronic and magnetic states, and are extrapolated from a smearing of 0.1 eV to none. PBEsol, RPBE and optB86b-vdW gave single points on the coarse mesh, with spin only where r²SCAN has moments and with those structures stretched to each one's own lattice, and take r²SCAN's correction for the mesh. Tantalum has 13 valence electrons.", "definitions": "A solution energy is that of putting one guest atom in the crystal, and is positive where that costs energy. The guest comes from orthorhombic (α) Ga. A removed host atom goes to a reservoir at either of two limits. Each is where the host meets that pure element (body-centred cubic Ta; N₂ gas) or, if that comes first, where the other element's vacancies cost nothing. Each method has its own limits, which are named as in r²SCAN. These are outer bounds, which ignore antisites, the host's other compounds and any that the guest would form. A relaxation volume is by how much the defect would swell the crystal at a fixed shape (which the bulk modulus also assumes), from the cell's pressure. The strain energy is roughly what that swelling would take off the solution energy, and hasn't been taken off. A route's highest saddle includes the making of any vacancy, and so is its activation energy in equilibrium, along its easiest direction. Routes and sites that aren't listed aren't compared, and may be lower.", "known_errors": "These solution energies haven't been checked against measurements. Interstitials' barriers in compounds haven't been checked against measurements. In tests, a final mesh 1.6 times as dense moved 9 solution energies by 0.03 eV on average (0.9% of their size, and 0.06 eV at most). Cells of twice the size moved 15 solution energies by 0.05 eV on average (1.4% of their size, and 0.19 eV at most). VASP in our DFT code's place moved 9 solution energies by 0.01 eV on average (0.3% of their size, and 0.03 eV at most).", "doubts": ["Some of these results are doubtful; see the notes after them."], "host": {"name": "Ta₄N₅", "structure": "rock salt with ordered vacancies on a fifth of the metal sites", "space_group": "I4/m (87)", "r²SCAN lattice constants, Å": [6.864, 6.864, 4.267], "r²SCAN bulk modulus, GPa": 311, "supercell": "135 sites, at least 12.6 Å from their images", "formation energy, eV per atom": {"r²SCAN": -1.26, "PBEsol": -1.26, "RPBE": -0.89, "optB86b-vdW": -1.26}, "r²SCAN mean Bader charges, e": {"Ta": 2.19, "N": -1.75}, "r²SCAN chemical potentials, in eV from the pure elements'": {"Ta-rich": {"Ta": 0.0, "N": -2.27}, "N-rich (where Ta vacancies cost nothing)": {"Ta": -1.96, "N": -0.7}}}, "sites": {"on the Ta site": {"solution energy, eV": {"against pure Ta": {"r²SCAN": 2.92, "PBEsol": 3.35, "RPBE": 3.07, "optB86b-vdW": 3.28}, "Ta-rich": {"r²SCAN": 2.92, "PBEsol": 3.35, "RPBE": 3.07, "optB86b-vdW": 3.28}, "N-rich (where Ta vacancies cost nothing)": {"r²SCAN": 0.96, "PBEsol": 0.52, "RPBE": 1.3, "optB86b-vdW": 0.73}}, "agreement": "r²SCAN, PBEsol, RPBE and optB86b-vdW put its value against pure Ta from 2.92 to 3.35 eV, a spread of 15% of r²SCAN's value.", "in r²SCAN": {"guest's nearest atoms' distances, Å": {"N": [2.08, 2.09, 2.09, 2.09, 2.1, 2.16]}, "guest's Bader charge, e": 1.78, "guest's Bader volume, Å³": 7.4, "guest's moment, μB": 0.0, "relaxation volume, Å³": -0.6, "those distances in the perfect crystal, Å": {"N": [2.07, 2.14, 2.14, 2.17, 2.2, 2.21]}, "guest's distance from the site, Å": 0.11, "largest move of a host atom, Å": 0.13, "strain energy of the fixed cell, eV": 0.0, "atoms around the guest (x y z from it, Å)": "N 0.72 1.95 0.00; N 0.11 -0.12 -2.08; N 0.11 -0.12 2.08; N -1.95 0.74 0.00; N -0.51 -2.04 0.00; N 2.04 -0.72 0.00; Ta -1.96 0.55 -2.17; Ta -1.96 0.55 2.17; Ta -1.10 2.78 0.00; Ta 2.64 1.42 0.00; Ta -0.71 -2.13 2.17; Ta -0.71 -2.13 -2.17; Ta 2.25 -0.68 2.08; Ta 2.25 -0.68 -2.08; Ta 1.50 -2.87 0.00"}}, "on the N site": {"solution energy, eV": {"against pure N": {"r²SCAN": 4.83, "PBEsol": 4.73, "RPBE": 4.36, "optB86b-vdW": 4.79}, "Ta-rich": {"r²SCAN": 2.57, "PBEsol": 2.47, "RPBE": 2.75, "optB86b-vdW": 2.52}, "N-rich (where Ta vacancies cost nothing)": {"r²SCAN": 4.13, "PBEsol": 4.73, "RPBE": 4.16, "optB86b-vdW": 4.56}}, "agreement": "r²SCAN, PBEsol, RPBE and optB86b-vdW put its value against pure N from 4.36 to 4.83 eV, a spread of 10% of r²SCAN's value.", "in r²SCAN": {"guest's nearest atoms' distances, Å": {"N": [2.13, 2.17, 2.17, 2.35, 2.57], "Ta": [2.67, 2.67]}, "guest's Bader charge, e": 0.84, "guest's Bader volume, Å³": 10.4, "guest's moment, μB": 0.0, "relaxation volume, Å³": 3.7, "those distances in the perfect crystal, Å": {"Ta": [2.14, 2.14, 2.17, 2.2, 2.21]}, "guest's distance from the site, Å": 1.78, "largest move of a host atom, Å": 0.15, "strain energy of the fixed cell, eV": 0.01, "atoms around the guest (x y z from it, Å)": "N 1.07 1.84 0.00; N 0.42 -0.18 2.12; N 0.42 -0.18 -2.12; N -0.21 -2.34 -0.01; N 2.43 -0.84 0.00; Ta -1.64 0.50 -2.04; Ta -1.64 0.50 2.05; Ta -2.31 -1.56 0.01; Ta -1.16 2.60 0.00; Ta 1.16 1.77 2.24; Ta 1.16 1.77 -2.24; Ta -0.36 -2.15 2.19; Ta -0.36 -2.15 -2.20; Ta 2.36 -0.98 -2.19; Ta 2.36 -0.98 2.19; Ta 3.18 1.32 0.00; N -0.90 2.56 -2.15; N -0.90 2.56 2.15", "each Wyckoff site's energy over the lowest, with the quicker settings, eV": [["2b", 1.41], ["8h", 0.0]]}}, "added, as an interstitial": {"solution energy, eV": {"r²SCAN": 3.12, "PBEsol": 2.81, "RPBE": 3.39, "optB86b-vdW": 2.95}, "agreement": "r²SCAN, PBEsol, RPBE and optB86b-vdW put it from 2.81 to 3.39 eV, a spread of 19% of r²SCAN's value.", "in r²SCAN": {"form": "The guest lies off the sites, 2.13 Å from the nearest.", "guest's nearest atoms' distances, Å": {"N": [2.08, 2.08, 2.08, 2.08, 2.09, 2.09]}, "guest's Bader charge, e": 1.72, "guest's Bader volume, Å³": 7.2, "guest's moment, μB": 0.0, "relaxation volume, Å³": 6.0, "atoms around the guest (x y z from it, Å)": "N -1.99 0.61 0.00; N 0.61 1.99 0.00; N -0.61 -1.99 0.00; N 1.99 -0.61 0.00; N 0.00 0.00 2.09; N 0.00 0.00 -2.09; Ta -1.99 0.77 2.23; Ta -0.77 -1.99 -2.23; Ta 0.77 1.99 2.23; Ta 1.99 -0.77 -2.23; Ta -0.77 -1.99 2.23; Ta -1.99 0.77 -2.23; Ta 1.99 -0.77 2.23; Ta 0.77 1.99 -2.23; Ta -1.55 2.78 0.00; Ta -2.78 -1.55 0.00; Ta 1.55 -2.78 0.00; Ta 2.78 1.55 0.00", "strain energy of the fixed cell, eV": 0.02}}}, "compared": {"Ta-rich": {"lowest of these sites": {"r²SCAN": "N site", "PBEsol": "N site", "RPBE": "N site", "optB86b-vdW": "N site"}, "each route's highest saddle over the guest on its lowest site, eV": {"as an interstitial": {"r²SCAN": 4.43, "PBEsol": 4.64, "RPBE": 4.36, "optB86b-vdW": 4.43}}}, "N-rich (where Ta vacancies cost nothing)": {"lowest of these sites": {"r²SCAN": "Ta site", "PBEsol": "Ta site", "RPBE": "Ta site", "optB86b-vdW": "Ta site"}, "each route's highest saddle over the guest on its lowest site, eV": {"as an interstitial": {"r²SCAN": 6.03, "PBEsol": 6.59, "RPBE": 5.8, "optB86b-vdW": 6.22}}}}, "notes_on_the_results": {"doubts": ["The route as an interstitial has doubts, which its own record lists."]}, "run_times": ["r²SCAN relaxation of the perfect supercell, in our DFT code (135 atoms): 188 s on 16 vCPUs (AMD EPYC).", "r²SCAN single points at the full cutoff, on the fine mesh with a search for lower electronic states, and on the coarse mesh, in our DFT code (135 atoms): 647 s on 16 vCPUs (AMD EPYC).", "single points in PBEsol, RPBE, optB86b-vdW, in our DFT code (135 atoms): 196 s on 8 vCPUs (AMD EPYC).", "relaxations of a reference crystal or molecule in each functional, in our DFT code, 8 runs (1 to 9 atoms): 5 to 170 s each on 8 vCPUs (AMD EPYC).", "a search for single sites' forms with the learned potential PET-MAD-S 1.6, which only proposes structures, 2 runs (135 atoms): 74 to 230 s each on 4 vCPUs (Intel Xeon).", "r²SCAN relaxations of one site, in our DFT code, 2 runs (135 atoms): 242 to 586 s each on 8 vCPUs (AMD EPYC 9755).", "r²SCAN single points at the full cutoff, on the fine mesh with a search for lower electronic states, and on the coarse mesh, in our DFT code, 6 runs (135 to 136 atoms): 40 to 53 s each on one H100.", "single points in PBEsol, RPBE, optB86b-vdW, in our DFT code, 3 runs (135 to 136 atoms): 11 to 25 s each on one H100.", "a search for forms and paths with the learned potential PET-MAD-S 1.6, which only proposes structures, 2 runs (136 atoms): 3,105 to 3,925 s each on 8 vCPUs (AMD EPYC, Intel Xeon).", "a stretch of the search for the lowest path, which is many r²SCAN relaxations and elastic bands, in our DFT code, 3 runs (136 atoms): 310 to 887 s each on one H100.", "a search for forms and paths with the learned potential PET-OMat-S 1.0, which only proposes structures (136 atoms): 2,577 s on 8 vCPUs (AMD EPYC)."]}